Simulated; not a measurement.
{"formula": "Ag3PO4", "space_group": "C2/c", "property": "orbital make-up of the electronic states", "method": {"name": "r²SCAN, with Löwdin's projections of the states", "program": "our DFT code", "known_error": "In our tests on 61 crystals, our DFT code and VASP agreed within 0.05 eV on a centre and 1 point on a share nine times in ten, but another choice of orbitals often changes a share by 10 to 60% of itself, and typically moves a centre by 0.1 eV, or by 0.3 for an early metal's d and 0.7 for a metal's p."}, "notes": ["Our DFT code projects the states on free atoms' orbitals, made orthogonal by Löwdin's method, and our own script averages over energy, so counts and shares are approximate.", "A shell's centre is the mean energy of the middle 80% of its filled states, over all its element's atoms, and its marks are the means around their 10% and 90% points. Its count includes its share of the bonds, so a formally empty shell has one too.", "What a shell has below the lowest energy that is counted, as in the 2s bands of N, O and F, is left out, so its count can be short.", "Energies are from the valence-band top, and states are counted down to −12 eV. A shell may have gaps between its marks, so its centre is a mean and needn't be a level. Weight in a distant band can pull a mark far out, and the centre too.", "The shares of the highest filled and the lowest empty state are means over any states that are degenerate with them. Those within 0.3 eV can differ, since a flatter band nearby can outweigh that state.", "The remaining notes are on the crystal's structure and ground state.", "r²SCAN puts Cu's and Ag's filled d levels too high, so such a compound's gap is typically 0.8 to 1.5 eV too narrow, and can close."], "caution": "Some of these results are doubtful; see the notes after them.", "structure": {"cell": {"a": 9.996, "b": 4.942, "c": 9.988, "beta": 116.16}, "sites": [["Ag", "4a", 0, 0, 0], ["Ag", "8f", 0.2369, 0.447, 0.0955], ["P", "4e", 0, 0.5084, 0.25], ["O", "8f", 0.084, 0.3278, 0.389], ["O", "8f", 0.1124, 0.312, 0.7224]], "relaxed_in": "r²SCAN", "starting_structure": "a guess, made by putting other elements into another crystal's structure, and relaxing or resizing it with learned potentials"}, "values": {"filled_shells": {"Ag 4d": {"electrons_per_atom": 9.9, "centre_eV": -2.59, "lower_mark_eV": -4.3, "upper_mark_eV": -1.2}, "P 3p": {"electrons_per_atom": 1.1, "centre_eV": -6.61, "lower_mark_eV": -7.2, "upper_mark_eV": -3.2}, "O 2p": {"electrons_per_atom": 5.1, "centre_eV": -4.46, "lower_mark_eV": -7.5, "upper_mark_eV": -1.3}}, "shares_within_0.3_eV_of_the_valence_band_top_percent": {"Ag 4d": 52, "O 2p": 44, "the rest": 4}, "shares_within_0.3_eV_of_the_conduction_band_bottom_percent": {"Ag 4d": 19, "O 2p": 11, "the rest": 70}, "shares_of_the_highest_filled_state_percent": {"Ag 4d": 50, "O 2p": 47, "the rest": 2}, "shares_of_the_lowest_empty_state_percent": {"Ag 4d": 22, "O 2p": 9, "the rest": 69}}, "ground_state": {"method": "r²SCAN", "program": "our DFT code", "energy_above_hull_meV_per_atom": 0, "magnetic_order": "none"}, "notes_on_the_results": {"notes": ["The rest of the states lies in shells that aren't named, such as most elements' outer s, or in no orbital, as between the atoms. At the conduction-band bottom it is so large that the named shells are a poor description. Most metals' empty p shells aren't projected on, so their neighbours' counts and shares take in part of that weight."]}, "run_times": {"this_property": ["Our DFT code, r²SCAN single point with density of states (16 atoms, 7×7×7 k-mesh, 13×13×13 k-mesh for the density of states): 61 s on 16 vCPUs (AMD EPYC)."]}}